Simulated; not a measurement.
{"reaction": "NbCl5 + AlI3 → NbCl4I + AlClI2", "what": "Exchange of ligands in the gas: Cl on Nb changes places with I on the Al of AlI3.", "about": "One reaction of two uncharged molecules in the gas. The first is a precursor for atomic layer or chemical vapour deposition, a fragment of one or the product of its earlier exchanges, and the other a co-reactant, etchant, by-product or radical that it may meet. Such reactions run where doses overlap, and are only analogues of those on a surface. The reaction was listed by rule, so the same pair may react faster in another way, and its molecules may never have been made. Each is taken as a monomer, though some, such as BH3 and many of Al's, dimerise. Formulas show which atoms are joined, and no multiple bonds.", "method": {"program": "PySCF 2.15.1, in Gaussian basis sets with density fitting. Elements beyond Kr have scalar-relativistic core potentials, and lighter ones no relativity.", "search": "The learned potential OrbMol-v2 searched each molecule's shapes, conformers and spins. It sought the path from random guesses with the bonds half made, and by drawing the free molecules together, and followed each saddle down on both sides. Isomers of one complex are taken to interconvert freely.", "structures": "The lowest few forms of each molecule and the lowest path's saddles were relaxed in ωB97X-D3(BJ), in def2-TZVP with def2-SVP on C and H. So were that path's intermediates, and the reactants' complex and the deepest one where the potential binds them by over 34 kJ/mol, in one whole spin. That functional also gave the harmonic vibrations (by finite differences), the dipoles, the Mayer bond orders and the Hirshfeld charges, whose free atoms are spherical, spin-restricted Hartree–Fock ones.", "energies": "Single points on those structures in def2-TZVPD, with no counterpoise correction. ωB97M-V is the main method, and each molecule has the spin that is lowest in it. Open shells are unrestricted, and so is a singlet saddle, pair's complex or molecule with a partly filled d shell, where ωB97X-D3(BJ) finds that lower. Those states were tested for stability only in that functional, from which the others start. The d⁰ molecules of Cr, Ru and Os were tested too, unless a doubt says otherwise, but are taken as open shells only where all four functionals prefer that by 8 kJ/mol or more, since exact exchange favours it. Other singlet molecules are restricted and untested. r²SCAN has no exact exchange, and usually puts barriers too low. Spin–orbit coupling is left out, but for the levels of free O, OH and halogen atoms, which are from separate first-order PBE0 runs in our DFT code.", "CCSD(T)": "On restricted Hartree–Fock orbitals with a frozen core, in def2-TZVPP, plus MP2's change on going to def2-QZVPP. It isn't extrapolated to a complete basis. Transition metals' outer s and p shells, and the d shells of Ga to Br and In to I, are correlated in these valence bases with no counterpoise correction, which overbinds their saddles and complexes (by up to 26 kJ/mol, or 39%, in a few tests in MP2).", "thermal_terms": "Ideal gases at 1 bar, of rigid rotors with unscaled harmonic vibrations, each in one conformer. The entropy of modes under about 100 cm⁻¹ is damped by Grimme's formula. All the methods share these terms.", "rates": "Transition-state theory from the free reactants over each saddle, with Eckart's tunnelling. That is in series with their meeting, as hard spheres 5 Å across, and with the products' parting, by detailed balance with such a meeting (or for a single product, with its falling apart at kT/h). They're forward rates, in the limit of high pressure, with any complex in a steady state. An error of 10 kJ/mol changes one eightfold at 300 °C. The shared entropies' error can be tenfold too, and isn't in the spread."}, "known_errors": ["Against measurements on small molecules, ωB97M-V missed three of our five marks. Its reaction enthalpies are off by 7 kJ/mol on average (8%) in 27 cases with no transition metal, which passed, and by 20 (24%) in 14 with one, which missed. Its 16 rates of abstraction are off threefold on average, which passed. Its 12 other rates are off twentyfold, and their changes between like cases by 106%, which missed. The worst are its only two of transition metals: Ti(NMe2)4 with NH3 is ten million times too slow, for no known reason, and Fe(CO)4 with H2, which changes spin, 20,000 times too fast. Its 20 activation energies are off by 7 kJ/mol (42%), which missed. In that order CCSD(T), which lacks that Ti case, is off by 6%, 16%, elevenfold, eightfold and 21%. Four more cases have no calculated rate. Nearly all the rates are of silanes and germanes, and none is of Mo, W, Ru, Rh or Ir, nor of an exchange between centres, a silylation, an addition to an oxo or a transfer of O.", "In 47 random cases with a rate, most of them small, a separate search from other random starts gave one over ten times higher in 1 (2%), by 300,000 times, and over ten times lower in 2.", "DFT refines only the potential's lowest saddle for a stage, unless that fails. "], "molecules": {"NbCl5": {"spin": "singlet", "reacting_bonds": ["Nb–Cl 2.30 Å, order 1.13"], "charges_e": ["Nb +0.74"], "dipole_D": 0.02, "symmetry_number": 6}, "AlI3": {"spin": "singlet", "reacting_bonds": ["Al–I 2.43 Å, order 1.29"], "charges_e": ["Al +0.35"], "dipole_D": 0.01, "symmetry_number": 6}, "NbCl4I": {"spin": "singlet", "reacting_bonds": ["Nb–I 2.60 Å, order 1.27"], "charges_e": ["Nb +0.68"], "dipole_D": 0.6, "symmetry_number": 2}, "AlClI2": {"spin": "singlet", "reacting_bonds": ["Al–Cl 2.07 Å, order 1.26"], "charges_e": ["Al +0.41"], "dipole_D": 0.55, "symmetry_number": 2}}, "reaction_enthalpy_at_298_K_kJ_mol": {"ωB97M-V": -1.6, "PW6B95-D3(BJ)": -5.0, "PBE0-D3(BJ)": -2.2, "r²SCAN-D4": -2.1, "CCSD(T)": -8.6, "range": "7.0 kJ/mol, of values near zero", "signs": "too near zero to tell"}, "of_which_zero_point_kJ_mol": -0.2, "reaction_entropy_at_298_K_J_mol_K": 19.9, "ωB97M-V_reaction_free_energy_at_1_bar_kJ_mol": {"100 °C": -9.1, "200 °C": -11.2, "300 °C": -13.4, "400 °C": -15.5}, "paths": [{"whole_spin": "singlet", "tries": 64, "path": "The lowest found. A lower one may exist.", "stages": [{"no_barrier": "On the potential the free reactants can fall together into an intermediate with both the old and the new bonds with no barrier. ωB97X-D3(BJ) single points at 22 places on that approach, from +1 to -129 kJ/mol over those molecules in their lowest spins, show none over 4 kJ/mol, though one between two of them wouldn't show, and that functional and basis tend to bind more than ωB97M-V does."}, {"no_barrier": "On the potential the free products can fall together into an intermediate with both the old and the new bonds with no barrier. ωB97X-D3(BJ) single points at 21 places on that approach, from +2 to -121 kJ/mol over those molecules in their lowest spins, show none over 4 kJ/mol, though one between two of them wouldn't show, and that functional and basis tend to bind more than ωB97M-V does."}], "lowest_complexes_found": [{"what": "the products' complex", "enthalpy_over_the_free_reactants_at_298_K_kJ_mol": {"ωB97M-V": -91.6, "PW6B95-D3(BJ)": -103.7, "PBE0-D3(BJ)": -95.3, "r²SCAN-D4": -83.4, "range": "20.3 kJ/mol, 22% of their mean size", "signs": "agree"}, "entropy_at_298_K_J_mol_K": -176.6, "parting": ["Nb–Cl 2.59 Å, order 0.57", "Al–I 4.02 Å, order 0.00"], "forming": ["Nb–I 2.62 Å, order 1.40", "Al–Cl 2.23 Å, order 0.71"], "other_bonds_between_the_two": ["Cl–Al 2.23 Å, order 0.71"], "charge_on_the_first_reactants_atoms_e": 0.12}, {"what": "an intermediate with both the old and the new bonds", "enthalpy_over_the_free_reactants_at_298_K_kJ_mol": {"ωB97M-V": -86.7, "PW6B95-D3(BJ)": -94.5, "PBE0-D3(BJ)": -89.1, "r²SCAN-D4": -73.4, "range": "21.1 kJ/mol, 25% of their mean size", "signs": "agree"}, "entropy_at_298_K_J_mol_K": -167.9, "parting": ["Nb–Cl 2.60 Å, order 0.56", "Al–I 2.58 Å, order 0.70"], "forming": ["Nb–I 2.88 Å, order 0.71", "Al–Cl 2.23 Å, order 0.74"], "charge_on_the_first_reactants_atoms_e": 0.09}]}], "rates": {"no_saddle": "The methods enter only by the reaction's free energy, so their agreement says nothing of the rate's error.", "°C": [100, 200, 300, 400], "log10_rate_constant_cm3_per_molecule_and_s": {"ωB97M-V": [-9.8, -9.7, -9.7, -9.7], "PW6B95-D3(BJ)": [-9.8, -9.7, -9.7, -9.6], "PBE0-D3(BJ)": [-9.8, -9.7, -9.7, -9.7], "r²SCAN-D4": [-9.8, -9.7, -9.7, -9.7], "CCSD(T)": [-9.8, -9.7, -9.7, -9.6], "range": [0.0, 0.0, 0.0, 0.1]}, "ωB97M-V_log10_chance_per_collision": [0.0, 0.0, 0.0, 0.0], "ωB97M-V_limited_at_300_°C_by": "the reactants' meeting, so this is only a ceiling, and the need to line up can make the real rate far lower"}, "run_times": ["search over shapes, conformers and spins, with the learned potential OrbMol-v2, 4 runs (4 to 6 atoms): 13 to 20 s each on 4 vCPUs (AMD EPYC).", "ωB97X-D3(BJ) relaxations and vibrations, and single points in four functionals, in PySCF, 4 runs (4 to 6 atoms): 91 to 674 s each on 8 vCPUs (AMD EPYC).", "search for a reaction's path, with the learned potential OrbMol-v2 (10 atoms): 147 s on 16 vCPUs (AMD EPYC).", "ωB97X-D3(BJ) single points along a path, in PySCF, 2 runs (10 atoms): 950 to 956 s each on 16 vCPUs (AMD EPYC, Intel Xeon).", "ωB97X-D3(BJ) relaxation of a complex, its vibrations, and single points in four functionals, in PySCF, 3 runs (10 atoms): 2,414 to 4,405 s each on 16 vCPUs (AMD EPYC, Intel Xeon).", "CCSD(T) in a triple-zeta basis, and MP2 in that and a quadruple-zeta one, in PySCF, 2 runs (6 atoms): 583 to 1,045 s each on 16 vCPUs (AMD EPYC).", "CCSD(T) in a triple-zeta basis, and MP2 in that and a quadruple-zeta one, in PySCF, 2 runs (4 atoms): 207 to 289 s each on 8 vCPUs (AMD EPYC)."]}